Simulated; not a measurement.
{"title": "Ordered monolayers of R–COOH (R = pentafluorophenyl) on bare monoclinic HfO₂(-111)", "method": "Plane-wave PAW DFT in VASP 6.6.1, at 0 K with no vibrations. rev-vdW-DF2 relaxed the structures, and r²SCAN+rVV10, optB88-vdW and BEEF-vdW are single points on those. The three vdW-DFs use VASP's recommended PAW datasets at 500 eV, and r²SCAN+rVV10 harder ones at 600 eV. The single points have real-space projectors, a dipole correction and on a metal a finer mesh of k-points than the relaxations. Smearing is Gaussian, of 0.15 eV on a metal and otherwise 0.03, and energies are extrapolated to none. At each density, rigid molecules with extended chains were packed from random starts, the learned potential PET-MAD-S with D3 relaxed and varied the best of those, and DFT relaxed the lowest few. The free molecule is the lowest of up to four conformers, with its chain extended. A second search on the potential began from the lowest arrangements of the heads and their protons that it had found with ethyl tails.", "known_errors": "This kind of calculation missed our marks against measured monolayers, each of which was compared at its measured density, or else at the one with the lowest energy per molecule. For 33 layers the change of work function was off by 0.5 to 0.6 eV (69 to 87%, by the functional), mostly too negative, which is about as poor as guessing one value. Only 8 of those were measured from a clean face, and there rev-vdW-DF2 was off by 0.4 eV (56%). The tilts of 22 were off by 23° (109%), mostly too large. The thicknesses of 13 were off by 18%, and the densities of 18 by 19%, both mostly too small. The energies are unchecked. A second, harder search of 55 random layers found a packing over 0.1 eV lower for 3 of them, by up to 0.3 eV (16%). It moved their changes of work function, which depend strongly on the packing, by about 0.14 eV (12%) on average, and by up to 1.6 eV. Finer k-points moved 16 layers' energies by at most 0.02 eV (0.3% on average). The layer is a perfect crystal with at most three molecules in its cell, on a flat face. So small a cell can space the heads unevenly, which overstates a layer's crowding. A real layer has disordered chains, domains and pinholes, and may rebuild the face, as thiolates do on Cu, Ag and Au by binding adatoms. The search started from the stated form of the head, with acidic protons free to move, so another form may be lower. No barrier to forming the layer, or to its falling apart, was calculated. The energies leave out the entropy that a gas loses on binding, and any solvent, so they don't by themselves say which density forms. ", "face": {"name": "bare monoclinic HfO₂(-111)", "made": "The slab was cut from the bulk crystal, with 3 trilayers, of which the lowest is held. Its back is bare and relaxed. It keeps the lattice constants of r²SCAN+rVV10, and was relaxed again in each layer's own cell."}, "molecule": {"formula": "C₇HF₅O₂", "smiles": "OC(=O)c1c(F)c(F)c(F)c(F)c1F", "R": "pentafluorophenyl"}, "equation": "R–COOH → RCOO* + H*", "notation": "* marks what is on the face, and a negative energy is downhill from the clean face and the gas. The H* is on one of the face's anions. A tilt is from the face's normal, and the thickness runs from the clean face's highest atom to each molecule's highest, both other than H, and is averaged over the cell's molecules. The change of work function is that of the vacuum level over the face, against that under the slab. It leaves out band bending.", "layers": [{"molecules_per_nm²": 3.44, "area_per_molecule_Å²": 29.1, "molecules_in_the_cell": 3, "k_points": "2×3", "energy_of_the_equation_per_molecule_eV": {"rev-vdW-DF2": -2.79, "r²SCAN+rVV10": -3.13, "optB88-vdW": -3.07, "BEEF-vdW": -2.42}, "energy_per_area_in_rev-vdW-DF2_eV_per_nm²": -9.6, "change_of_work_function_eV": {"rev-vdW-DF2": -0.38, "r²SCAN+rVV10": -0.4, "optB88-vdW": -0.36, "BEEF-vdW": -0.25}, "tilt_of_each_tail_degrees": [8, 7, 17], "thickness_Å": 7.1, "each_molecule's_bonds_to_the_face_Å": ["O–Hf 2.21, O–Hf 2.30", "O–Hf 2.19, O–Hf 2.22", "O–Hf 2.21, O–Hf 2.23"], "packings_relaxed_with_the_potential": 477, "DFT's_other_packings_above_it_eV_per_molecule": [0.02, 0.14]}, {"molecules_per_nm²": 2.29, "area_per_molecule_Å²": 43.7, "molecules_in_the_cell": 1, "k_points": "3×3", "energy_of_the_equation_per_molecule_eV": {"rev-vdW-DF2": -2.87, "r²SCAN+rVV10": -3.22, "optB88-vdW": -3.06, "BEEF-vdW": -2.5}, "energy_per_area_in_rev-vdW-DF2_eV_per_nm²": -6.6, "change_of_work_function_eV": {"rev-vdW-DF2": -0.58, "r²SCAN+rVV10": -0.6, "optB88-vdW": -0.57, "BEEF-vdW": -0.47}, "tilt_of_each_tail_degrees": [16], "thickness_Å": 7.0, "each_molecule's_bonds_to_the_face_Å": ["O–Hf 2.19, O–Hf 2.22"], "packings_relaxed_with_the_potential": 184, "DFT's_other_packings_above_it_eV_per_molecule": [0.06, 0.08]}], "between_the_densities": {"molecules_per_nm²_with_the_lowest_energy_per_molecule": {"rev-vdW-DF2": 2.29, "r²SCAN+rVV10": 2.29, "optB88-vdW": 3.44, "BEEF-vdW": 2.29}, "one_density_is_within_0.05_eV_of_the_lowest_in_every_method": true, "energy_of_each_added_molecule_eV": {"from 2.29 to 3.44 per nm²": {"rev-vdW-DF2": -2.6, "r²SCAN+rVV10": -3.0, "optB88-vdW": -3.1, "BEEF-vdW": -2.3}}, "note": "An added molecule's energy is a small difference between two layers, which magnifies their errors several times."}, "structure_of_one_layer": {"molecules_per_nm²": 3.44, "cell_Å": [[6.926, 11.033, 0.0], [-5.605, 3.678, 0.0], [0.0, 0.0, 36.0]], "atoms_Å": ["O 2.32 6.85 1.00 held", "O -0.62 7.77 1.45 held", "O -1.22 4.18 1.55 held", "Hf -1.77 9.66 1.90 held", "O 2.56 4.31 1.95 held", "Hf -1.81 6.23 2.16 held", "Hf 0.65 3.77 2.45 held", "O -3.83 5.67 2.14 held", "Hf -5.03 3.99 2.42 held", "O 0.22 5.78 2.94 held", "O 0.09 9.56 3.15 held", "O 2.91 6.74 3.49 held", "O -1.88 6.58 4.13", "O 1.04 3.85 4.50", "O -5.37 3.96 4.74", "Hf -0.12 5.70 5.05", "O -1.39 4.10 5.20", "Hf 0.38 9.61 5.30", "Hf 2.93 7.16 5.49", "O -1.56 9.02 5.54", "Hf -2.82 7.45 5.76", "O -3.82 5.52 6.07", "O 1.61 5.59 6.28", "O -1.14 6.53 6.62", "O 0.37 10.03 7.35", "O 3.26 7.14 7.67", "O -3.10 7.43 7.91", "Hf -4.15 5.40 8.20", "O -5.36 3.81 8.53", "Hf 1.92 5.70 8.45", "Hf -1.13 6.83 8.65", "O 0.02 5.07 8.66", "Hf -0.54 10.99 8.92", "O -1.65 8.98 9.45", "O -2.39 5.33 9.29", "O 0.44 2.63 9.84", "O -3.95 3.17 1.00 held", "O 5.65 11.45 1.45 held", "O -0.56 11.53 1.55 held", "Hf -2.43 2.31 1.90 held", "O 3.22 11.66 1.95 held", "Hf 4.45 9.91 2.16 held", "Hf 1.31 11.13 2.45 held", "O 2.43 9.34 2.14 held", "Hf 1.24 7.67 2.42 held", "O 0.88 13.13 2.94 held", "O -0.57 2.21 3.15 held", "O -3.36 3.06 3.49 held", "O 4.39 10.25 4.13", "O 1.69 11.20 4.51", "O 0.89 7.62 4.74", "Hf 0.54 13.06 5.05", "O 4.87 7.78 5.23", "Hf -0.28 2.27 5.30", "Hf -3.34 3.52 5.47", "O -2.22 1.69 5.56", "Hf 3.45 11.14 5.75", "O 2.44 9.16 6.05", "O 2.30 12.98 6.26", "O 5.16 10.25 6.62", "O -0.21 2.71 7.33", "O -3.02 3.59 7.62", "O 3.04 11.03 7.84", "Hf 2.11 9.06 8.15", "O 0.83 7.48 8.35", "Hf 2.70 13.04 8.40", "Hf 5.14 10.60 8.64", "O 0.76 12.46 8.64", "Hf -1.31 3.49 8.90", "O -2.21 1.55 8.91", "O 3.86 9.02 9.16", "O 1.07 9.86 9.82", "O -0.32 11.73 11.09", "C -0.21 12.92 11.51", "O -0.18 13.99 10.82", "C -0.10 13.12 13.00", "C 0.65 14.18 13.55", "F 1.30 15.07 12.77", "C 0.78 14.34 14.92", "F 1.53 15.36 15.42", "C 0.15 13.46 15.80", "F 0.27 13.62 17.12", "C -0.63 12.42 15.28", "F -1.30 11.61 16.12", "C -0.74 12.26 13.90", "F -1.56 11.29 13.47", "O 1.71 6.12 10.59", "C 0.70 6.56 11.24", "O -0.42 6.88 10.75", "C 0.87 6.70 12.72", "C 1.56 5.75 13.48", "F 2.11 4.67 12.89", "C 1.69 5.86 14.86", "F 2.35 4.92 15.56", "C 1.13 6.95 15.52", "F 1.25 7.08 16.85", "C 0.43 7.92 14.79", "F -0.10 8.99 15.42", "C 0.31 7.79 13.41", "F -0.34 8.77 12.75", "O -2.04 3.16 10.99", "C -3.09 2.55 11.34", "O -4.08 2.27 10.59", "C -3.18 2.10 12.77", "C -3.81 0.90 13.12", "F -4.29 0.05 12.18", "C -3.95 0.50 14.45", "F -4.57 -0.66 14.75", "C -3.43 1.30 15.47", "F -3.56 0.92 16.75", "C -2.78 2.49 15.15", "F -2.29 3.27 16.13", "C -2.65 2.88 13.81", "F -2.06 4.06 13.57", "H -1.65 8.87 10.42", "H 1.45 10.20 10.65", "H 0.36 2.17 10.70"]}, "run_times": ["rev-vdW-DF2 relaxation of a molecule in VASP, with the learned potential PET-MAD-S choosing the steps, 2 runs (15 atoms): 304 to 451 s each on 32 vCPUs (AMD EPYC).", "single points of a molecule in VASP, in rev-vdW-DF2, optB88-vdW, BEEF-vdW (15 atoms): 378 s on 32 vCPUs (AMD EPYC).", "single points of a molecule in VASP, in r²SCAN+rVV10 (15 atoms): 400 s on 32 vCPUs (AMD EPYC).", "search over packings with the learned potential PET-MAD-S and D3, 6 runs (105 to 117 atoms): 643 to 2,118 s each on 32 vCPUs (AMD EPYC, Intel Xeon).", "rev-vdW-DF2 relaxation in VASP, with the learned potential PET-MAD-S choosing the steps, 9 runs (51 to 117 atoms): 342 to 1,788 s each on 32 vCPUs (AMD EPYC, Intel Xeon).", "single points in VASP, in rev-vdW-DF2, optB88-vdW, BEEF-vdW, 3 runs (51 to 117 atoms): 431 to 1,556 s each on 32 vCPUs (AMD EPYC, Intel Xeon).", "single points in VASP, in r²SCAN+rVV10, 4 runs (36 to 117 atoms): 597 to 2,712 s each on 32 vCPUs (AMD EPYC).", "single points in VASP, in rev-vdW-DF2, with spin, 2 runs (51 to 117 atoms): 325 to 1,107 s each on 32 vCPUs (AMD EPYC).", "search over packings with the learned potential PET-MAD-S and D3, 6 runs (47 to 51 atoms): 266 to 379 s each on 16 vCPUs (AMD EPYC).", "rev-vdW-DF2 relaxation in VASP, with the learned potential PET-MAD-S choosing the steps, 2 runs (36 atoms): 645 to 818 s each on 16 vCPUs (AMD EPYC, Intel Xeon).", "single points in VASP, in rev-vdW-DF2, optB88-vdW, BEEF-vdW (36 atoms): 701 s on 16 vCPUs (AMD EPYC)."]}